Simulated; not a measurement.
{"film": "amorphous Ga–Zn oxide (Ga:Zn = 1:1)", "defect": "one added Cl", "series": "Added Cl atoms in amorphous Ga–Zn oxide (Ga:Zn = 1:1), from site to site", "method": "Plane-wave PAW DFT in our DFT code, at the one k-point (¼, ¼, ¼) and at the film's own fixed lattice. r²SCAN found the structures, with the middle of a smooth cutoff at 330 eV in the searches and then at 540 eV. HSE06, DD-PBE0 and HISS are single points at those structures, at 510 eV. DD-PBE0 has 1/ε∞ = 0.306 of exact exchange, by the film's calculated ε∞, and HISS is a double range-separated hybrid. An even number of electrons was relaxed without spin, and then tested for a lower magnetic state in r²SCAN, but not in the hybrids. \"HSE06, relaxed\" is no single point, but has each structure converged again in HSE06. At each charge DFT relaxed starting structures about the site. Where a first round of those gave a form of the wanted sort, with an even number of electrons, a learned potential proposed more. The lowest form of that sort was taken, which needn't be the lowest in the cell. Where hops were searched, it then settled, step by step, into any lower minimum that it reaches with its charge kept, either over less than 0.2 eV or, if that minimum is no hop away, by a way no higher than its lowest hop. The film wasn't annealed about it. Only the ion Cl⁻ was searched, between the film's atoms or in the place of an O that it pushes out. The first starts lay within about 3.5 Å of the chosen O, and were followed wherever they relaxed to. A hop moves the defect by over 1.5 Å, or changes which anions are bonded to each other. It keeps its charge all the way, and in r²SCAN has a barrier back of at least 0.15 eV. Ways on which the charge leaves for a band weren't aimed at, and don't count. A move of under 2.5 Å counts only if the ion both loses a metal and gains one. Changing places with an O was hardly searched. A hop may only cross the void that it's in, and leaving that can take several times as much, so the lowest doesn't show how mobile it is. A hop's barrier is r²SCAN's highest saddle over the start, with no zero-point energy or correction for images. Where it has several, those within 0.1 eV of that one were tested too, and some lower ones, as where its prefactor is large. Its rate adds the waiting time over any of them that lengthens the wait by a quarter or more in some method. An untested one may still be the slowest. A rate is along that one way, and counts no time in any minimum but the start. A hop's end may fall further. A single hop may be undone, so these aren't the activation energies of diffusion. Climbing-image nudged elastic bands (NEBs) ran towards the likeliest neighbouring minima. A saddle was sought at each hump, and any that converged was relaxed down both sides, until saddles, or NEBs with no hump, joined the two ends, or a few rounds had run. The lowest hops found are given, with each sort of end in turn. Rates are from harmonic transition-state theory with quantum modes and no thermal expansion, times Skodje and Truhlar's tunnelling factor for a parabolic barrier. A prefactor is one saddle's rate divided by exp(−barrier/kT), so it includes the zero-point energy, which the barrier leaves out. Every method's rate has r²SCAN's prefactor, in which any other mode within 15 cm⁻¹ of zero counts as 15. The modes are the whole cell's, at the lower cutoff. Structures and charges are r²SCAN's. A way that was still unjoined after a few rounds of NEBs was dropped, unless those put it under every joined hop, in which case more were run. In, Ga and Zn count as bonded to O, F or N within 2.65, 2.35 and 2.5 Å, and to Cl within 0.35 more. Two anions are bonded within 2.1 Å, or 2.3 with Cl. A metal's count of O leaves out an added O₂. Its bond to O is broken or made if it passes that length by 0.15 Å on both sides.", "film's_making": "The film is modelled by 8 cubic, periodic and stoichiometric cells of 162 atoms, with no surface and no hydrogen of their own. A learned potential cooled each from a melt, at 10 K/ps from 1,900 to 700 K, at no pressure. r²SCAN relaxed the cells to zero pressure, though a cube keeps a shear stress of about 1 GPa, and aged them: it put a vacancy (neutral, and +2) or a proton at each O, or a hydride beside each metal atom, relaxed, undid that and relaxed again, and kept any form that was over 0.04 eV lower with no O–O or metal–metal bond. A wider search can still find lower ones. A sputtered or ALD film isn't made so, and its structure may differ.", "known_errors": "At 14 sites of seven such defects in two compositions, r²SCAN's search was repeated with about twice the starts and paths. Two, of F and Cl in an O's place, found lower starts and hadn't ended. Of the others' 14 lowest barriers, eight stayed within 0.05 eV, and six fell, by 3 to 23%, so a lower hop is often missed. Converged again in cells four times as large, in r²SCAN at the lower cutoff, 13 barriers moved by 0.06 eV (root mean square; 4% of their mean), and one of them by about 20%. Another, which moves 26 atoms, didn't converge there. At the same structures, 94 r²SCAN barriers, none of them O₂'s, differed in VASP by 0.05 eV (root mean square; 4% of their mean), and the oxide ion's by 9%. Against the RPA at the same structures, 131 barriers of F, Cl, N₂ and the oxide ion differed by 8% in r²SCAN, 4% in HSE06, 5% in DD-PBE0 and 14% in HISS (root mean squares, over their mean of 1.3 eV). These defects' prefactors weren't tested, and nor was the harmonic approximation.", "lab_check": "We know of no measured barrier or rate that is surely this defect's, so these values are unchecked.", "cell": {"atoms": "Ga36 Zn36 O90", "side_Å": 12.65, "film's_density_g/cm³": 5.17}, "site": "cell 8, site 152, an O that was chosen at random, apart from its cell's others", "charges": [{"charge": "−1", "start": {"it_is": "a chloride ion", "its_anions": [{"atom": "Cl", "its_metals_(and_how_many_O_each_has)": "Zn at 2.39 Å (3 O), Zn at 2.46 Å (4 O), Zn at 2.75 Å (4 O)", "Bader_charge_e": -0.68}]}, "search": "21 relaxations at neighbouring places, 22 NEBs and 31 saddles, some of which may be the same", "hops": [{"hop": "Cl moves to another place", "its_move_Å": 2.45, "its_metals": {"kept": "Zn", "lost": "Zn2", "gained": "Zn2"}, "saddles_on_the_way": 2, "at_the_highest": "a rearrangement on the way", "film's_change": {"furthest_move": "Cl by 2.45 Å", "move_over_0.5_Å": "1 Cl, 6 O, 1 Ga and 1 Zn", "bonds_broken": "3 Ga–O and 2 Zn–O", "bonds_made": "2 Ga–O and 3 Zn–O"}, "saddle": {"its_unstable_mode_moves_most": "Ga", "its_anions": [{"atom": "Cl", "its_metals_(and_how_many_O_each_has)": "Zn at 2.36 Å (3 O), Zn at 2.58 Å (4 O), Zn at 2.60 Å (4 O)", "Bader_charge_e": -0.69}], "moving_O's_metals": "Ga at 1.81 Å (4 O), Zn at 2.03 Å (4 O)", "atoms_within_3.5_Å_of_the_moving_O_xyz": "O 0.00 0.00 0.00; Ga -1.75 -0.38 -0.25; Zn 0.41 1.04 -1.69; Ga -0.33 -0.72 2.25; O -1.66 -1.51 1.25; O 0.46 2.69 -0.57; O -2.40 1.36 -0.66; O 1.88 -0.16 -2.38; Ga -1.35 2.83 -0.22; Cl -1.19 -0.52 -2.98; O 0.16 0.76 3.24; O 3.09 1.24 0.13; O 1.05 -1.94 2.50; Ga 3.19 -0.15 -1.04; O 0.96 -2.95 -1.34; Ga 2.02 2.73 0.38; Zn 0.81 -1.76 -2.83", "imaginary_wavenumber_cm⁻¹": 120}, "end": {"it_is": "a chloride ion", "its_anions": [{"atom": "Cl", "its_metals_(and_how_many_O_each_has)": "Zn at 2.39 Å (3 O), Zn at 2.43 Å (4 O), Zn at 2.77 Å (3 O)", "Bader_charge_e": -0.68}]}, "end_over_the_start_eV": {"r²SCAN": 0.11, "HSE06": 0.08, "DD-PBE0": 0.01, "HISS": -0.09, "HSE06, relaxed": 0.07}, "barrier_eV": {"r²SCAN": 0.8, "HSE06": 0.85, "DD-PBE0": 0.89, "HISS": 1.01, "HSE06, relaxed": 0.85}, "barrier's_range_across_methods": {"eV": 0.2, "percent_of_their_mean": 23}, "zero-point_change_eV": -0.05, "rates": {"100 °C": {"prefactor_THz": 38.0, "log10_of_the_rate_per_second": {"r²SCAN": 2.8, "HSE06": 2.1, "DD-PBE0": 1.6, "HISS": 0.0, "HSE06, relaxed": 2.1}, "range_in_decades": 2.8}, "250 °C": {"prefactor_THz": 33.0, "log10_of_the_rate_per_second": {"r²SCAN": 5.8, "HSE06": 5.4, "DD-PBE0": 5.0, "HISS": 3.8, "HSE06, relaxed": 5.4}, "range_in_decades": 2.0}, "400 °C": {"prefactor_THz": 31.0, "log10_of_the_rate_per_second": {"r²SCAN": 7.5, "HSE06": 7.1, "DD-PBE0": 6.8, "HISS": 6.0, "HSE06, relaxed": 7.2}, "range_in_decades": 1.5}}}, {"hop": "Cl moves to another place", "its_move_Å": 2.45, "its_metals": {"kept": "Zn", "lost": "Zn2", "gained": "Zn2"}, "saddles_on_the_way": 4, "film's_change": {"furthest_move": "Cl by 2.45 Å", "move_over_0.5_Å": "1 Cl, 7 O, 3 Zn and 1 Ga", "bonds_broken": "4 Ga–O and 5 Zn–O", "bonds_made": "3 Ga–O and 5 Zn–O"}, "saddle": {"its_unstable_mode_moves_most": "Zn", "its_anions": [{"atom": "Cl", "its_metals_(and_how_many_O_each_has)": "Zn at 2.17 Å (2 O), Zn at 2.39 Å (3 O), Zn at 2.50 Å (4 O)", "Bader_charge_e": -0.64}], "moving_O's_metals": "Ga at 1.89 Å (4 O), Zn at 1.90 Å (4 O), Ga at 1.94 Å (5 O)", "atoms_within_3.5_Å_of_the_moving_O_xyz": "O 0.00 0.00 0.00; Ga 1.21 1.24 -0.77; Zn 0.65 -0.09 1.78; Ga -1.56 0.48 -1.05; O -0.10 1.40 -2.02; Zn -0.75 -2.42 -0.86; O -2.68 0.85 0.55; O -0.76 0.77 2.71; O -2.20 -1.24 -1.46; O 2.77 0.27 -0.89; O -1.45 -2.50 1.04; Zn -2.71 -1.03 1.30; O 1.68 2.73 0.14; O 0.99 -2.25 -2.06; O 1.21 -1.76 2.43; Ga -1.93 1.89 1.86", "imaginary_wavenumber_cm⁻¹": 44}, "end": {"it_is": "a chloride ion", "its_anions": [{"atom": "Cl", "its_metals_(and_how_many_O_each_has)": "Zn at 2.27 Å (3 O), Zn at 2.32 Å (3 O), Zn at 2.47 Å (4 O)", "Bader_charge_e": -0.63}]}, "end_over_the_start_eV": {"r²SCAN": 0.61, "HSE06": 0.57, "DD-PBE0": 0.51, "HISS": 0.41, "HSE06, relaxed": 0.57}, "barrier_eV": {"r²SCAN": 1.01, "HSE06": 1.0, "DD-PBE0": 0.93, "HSE06, relaxed": 1.0}, "barrier's_range_across_methods": {"eV": 0.2, "percent_of_their_mean": 21}, "zero-point_change_eV": 0.06, "other_saddles_that_slow_it": [{"over_r²SCAN's_highest_eV": {"r²SCAN": -0.03, "HSE06": -0.02, "DD-PBE0": 0.02, "HISS": 0.13}, "imaginary_wavenumber_cm⁻¹": 79, "zero-point_change_eV": 0.01, "prefactor_THz": {"100 °C": 13.0, "250 °C": 16.0, "400 °C": 17.0}}, {"over_r²SCAN's_highest_eV": {"r²SCAN": -0.21, "HSE06": -0.16, "DD-PBE0": -0.04, "HISS": 0.2}, "imaginary_wavenumber_cm⁻¹": 120, "zero-point_change_eV": -0.05, "prefactor_THz": {"100 °C": 38.0, "250 °C": 33.0, "400 °C": 31.0}}], "rates": {"100 °C": {"prefactor_THz": 2.0, "log10_of_the_rate_per_second": {"r²SCAN": -1.4, "HSE06": -1.3, "DD-PBE0": -0.4, "HISS": -0.2, "HSE06, relaxed": -1.3}, "range_in_decades": 1.2}, "250 °C": {"prefactor_THz": 3.1, "log10_of_the_rate_per_second": {"r²SCAN": 2.7, "HSE06": 2.8, "DD-PBE0": 3.4, "HISS": 3.6, "HSE06, relaxed": 2.8}, "range_in_decades": 0.9}, "400 °C": {"prefactor_THz": 3.7, "log10_of_the_rate_per_second": {"r²SCAN": 5.0, "HSE06": 5.0, "DD-PBE0": 5.4, "HISS": 5.7, "HSE06, relaxed": 5.0}, "range_in_decades": 0.7}}, "notes": ["Its rates count the other saddles given too, while the barrier and the prefactor beside them are those of r²SCAN's highest alone. A height over it is from single points at both saddles, as the search left them, with spin tested only at a narrow gap. Relaxed HSE06 takes HSE06's.", "Much of the cell rearranges on the way, so its barrier and prefactor may depend strongly on the cell's size."]}], "barriers_of_the_other_hops_that_were_found,_in_r²SCAN_at_the_lower_cutoff_eV": [1.52, 1.56]}], "note_on_the_runs": "A run of rough relaxations has up to four, with the time of all and the steps of the longest.", "run_times": ["rough r²SCAN relaxations of a search, in our DFT code, 6 runs (163 atoms): 166 to 543 s each on 4 vCPUs (AMD EPYC).", "rough r²SCAN bands, with their saddles and descents, in our DFT code, 22 runs (163 atoms): 361 to 3,702 s each on 4 vCPUs (AMD EPYC, AMD EPYC 9755, Intel Xeon).", "r²SCAN saddle search and single point, in our DFT code, 2 runs (163 atoms): 283 to 315 s each on 8 vCPUs (AMD EPYC 9755, Intel Xeon 6975P-C).", "single points in HSE06, DD-PBE0, HISS, with the search for lower states, in our DFT code, 4 runs (163 atoms): 37 to 49 s each on one H100.", "HSE06 saddle search and single point, in our DFT code, 2 runs (163 atoms): 24 to 28 s each on one H100.", "r²SCAN relaxation and single point, in our DFT code, 2 runs (163 atoms): 210 to 284 s each on 8 vCPUs (AMD EPYC 9755).", "HSE06 relaxation and single point, in our DFT code, 2 runs (163 atoms): 20 s each on one H100.", "the whole cell's rough r²SCAN force constants, by finite differences, in our DFT code, 4 runs (163 atoms): 152 to 224 s each on one H100.", "single points in r²SCAN, HSE06, DD-PBE0, HISS, with the search for lower states, in our DFT code, 3 runs (163 atoms): 39 to 43 s each on one H100."]}